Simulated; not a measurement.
{"series": "Rh clusters on TiN(111), with a full layer of O in the places of the next N, and H on one O in three", "what_changes": "the number of atoms", "about": "These values are gathered from the members' own records, and the series may have further members that aren't given here. A pair of members is compared in the methods that have both. The methods disagree on it if two put it in opposite orders, each by more than any stated margin, and it's otherwise too close to tell if one is within that margin. Signs are counted likewise. A percentage is null where the mean size is within the margin. Agreement between methods doesn't show that they're right.", "quantities": [{"quantity": "heaped less flat, for the whole cluster (positive if flat is lower), in eV", "methods_and_checks": ["Slab DFT in our DFT code, on the lowest flat and heaped clusters that a search with learned potentials and DFT found. Each semilocal method relaxed those, and any hybrid's or VASP's values are single points. A positive binding is a gain. One that breaks or much stretches a bond of the slab counts as reacted, and is used only where no other was found, or where most clusters react. A cluster is heaped if an atom sits on top of others, or stands over 1.2 Å above one and clearly further from the slab, so an upright one counts. Any other is called flat, and can be tilted, puckered or even three-dimensional. Either may be a saddle. This method missed our own marks against measurements. In r²SCAN+rVV10, dimers' binding on metals had a median error of 47% (0.09 eV; always guessing the measured median gives 34%), too strong in 6 of 14, with the right sign in 10 of 11 changes over 0.1 eV. Lone atoms' binding, nearly all on metals, had a median error of 26% (0.53 eV; always guessing the measured median gives 15%), too strong in 21 of 26, with the right sign in 48 of 62 changes over 0.1 eV. Whether the flat cluster of six is the lower gave the observed wetting in 50 of 59 pairs, and wrongly said 'wets' in 9 and 'does not wet' in 0, while guessing that metals alone are wetted gets 50. No nitride, silica or passivated face was among these. The search can miss a form's lowest cluster, and the slab, its mesh or a sheet's cell can be too small. A search of twice the effort from another seed, on 25 random pairs whose surface mostly stays intact, ended over 0.1 eV lower for 8 of 129 structures and as much higher for 1 (by at most 1.2 eV, or 11% of that one's binding against free atoms). It found 6 forms that the first hadn't, and missed 3. With a denser mesh (and a metal one layer thicker) or a wider sheet, the binding per atom of 12 clusters of four against free atoms moved by at most 0.09 eV (2%). Heaped less flat moved by at most 0.11 eV (10% of its mean size), but for one case whose new search missed the lowest heap, by 2.0 eV."], "members": [{"member": "2 atoms", "note": "A reacted structure lies 2.6 eV lower in r²SCAN+rVV10. Its own record lists doubts.", "r²SCAN+rVV10": 0.3, "RPBE": 0.07, "PBEsol": 0.47}, {"member": "3 atoms", "note": "A reacted structure lies 2.2 eV lower in r²SCAN+rVV10. Its own record lists doubts.", "r²SCAN+rVV10": -0.31, "RPBE": -0.91, "PBEsol": -0.12}, {"member": "5 atoms", "note": "Its flat form's atoms differ in height by 1.1 Å, so that form isn't a level layer. A reacted structure lies 1.6 eV lower in r²SCAN+rVV10. Its own record lists doubts.", "r²SCAN+rVV10": -1.07}], "agreement": {"margin": 0.05, "all methods": {"on_each_member's_sign": {"agree": 2, "disagree": 0}, "on_each_pair's_order": {"agree": 1, "disagree": 0}}, "RPBE against r²SCAN+rVV10": {"on_each_member's_sign": {"agree": 2, "disagree": 0}, "on_each_pair's_order": {"agree": 1, "disagree": 0}, "mean_difference": -0.415, "mean_absolute_difference_as_percent_of_the_mean_size": 136.1, "mean_absolute_difference_in_changes_between_members_as_percent_of_their_mean_size": 60.7}, "PBEsol against r²SCAN+rVV10": {"on_each_member's_sign": {"agree": 2, "disagree": 0}, "on_each_pair's_order": {"agree": 1, "disagree": 0}, "mean_difference": 0.18, "mean_absolute_difference_as_percent_of_the_mean_size": 59.0, "mean_absolute_difference_in_changes_between_members_as_percent_of_their_mean_size": 3.3}}}, {"quantity": "binding of the last atom, against a lone adatom, in eV", "methods_and_checks": ["Slab DFT in our DFT code, on the lowest flat and heaped clusters that a search with learned potentials and DFT found. Each semilocal method relaxed those, and any hybrid's or VASP's values are single points. A positive binding is a gain. One that breaks or much stretches a bond of the slab counts as reacted, and is used only where no other was found, or where most clusters react. A cluster is heaped if an atom sits on top of others, or stands over 1.2 Å above one and clearly further from the slab, so an upright one counts. Any other is called flat, and can be tilted, puckered or even three-dimensional. Either may be a saddle. This method missed our own marks against measurements. In r²SCAN+rVV10, dimers' binding on metals had a median error of 47% (0.09 eV; always guessing the measured median gives 34%), too strong in 6 of 14, with the right sign in 10 of 11 changes over 0.1 eV. Lone atoms' binding, nearly all on metals, had a median error of 26% (0.53 eV; always guessing the measured median gives 15%), too strong in 21 of 26, with the right sign in 48 of 62 changes over 0.1 eV. Whether the flat cluster of six is the lower gave the observed wetting in 50 of 59 pairs, and wrongly said 'wets' in 9 and 'does not wet' in 0, while guessing that metals alone are wetted gets 50. No nitride, silica or passivated face was among these. The search can miss a form's lowest cluster, and the slab, its mesh or a sheet's cell can be too small. A search of twice the effort from another seed, on 25 random pairs whose surface mostly stays intact, ended over 0.1 eV lower for 8 of 129 structures and as much higher for 1 (by at most 1.2 eV, or 11% of that one's binding against free atoms). It found 6 forms that the first hadn't, and missed 3. With a denser mesh (and a metal one layer thicker) or a wider sheet, the binding per atom of 12 clusters of four against free atoms moved by at most 0.09 eV (2%). Heaped less flat moved by at most 0.11 eV (10% of its mean size), but for one case whose new search missed the lowest heap, by 2.0 eV."], "members": [{"member": "2 atoms", "note": "A reacted structure lies 2.6 eV lower in r²SCAN+rVV10. Its own record lists doubts.", "r²SCAN+rVV10": 0.86, "RPBE": 1.21, "PBEsol": 0.78}, {"member": "3 atoms", "note": "A reacted structure lies 2.2 eV lower in r²SCAN+rVV10. Its own record lists doubts.", "r²SCAN+rVV10": 1.88, "RPBE": 2.27, "PBEsol": 1.68}, {"member": "4 atoms", "note": "A reacted structure lies 2.1 eV lower in r²SCAN+rVV10. Its own record lists doubts.", "r²SCAN+rVV10": 2.25, "RPBE": 1.95, "PBEsol": 2.41}, {"member": "5 atoms", "note": "Its flat form's atoms differ in height by 1.1 Å, so that form isn't a level layer. A reacted structure lies 1.6 eV lower in r²SCAN+rVV10. Its own record lists doubts.", "r²SCAN+rVV10": 2.07, "RPBE": 3.29, "PBEsol": 2.39}, {"member": "6 atoms", "note": "A reacted structure lies 1.5 eV lower in r²SCAN+rVV10. Its own record lists doubts.", "r²SCAN+rVV10": 2.76, "RPBE": 2.11, "PBEsol": 2.42}], "agreement": {"margin": 0.05, "all methods": {"on_each_member's_sign": {"agree": 5, "disagree": 0}, "on_each_pair's_order": {"agree": 5, "disagree": 4, "too_close_to_tell": 1}}, "RPBE against r²SCAN+rVV10": {"on_each_member's_sign": {"agree": 5, "disagree": 0}, "on_each_pair's_order": {"agree": 6, "disagree": 4}, "mean_difference": 0.202, "mean_absolute_difference_as_percent_of_the_mean_size": 29.6, "mean_absolute_difference_in_changes_between_members_as_percent_of_their_mean_size": 106.2}, "PBEsol against r²SCAN+rVV10": {"on_each_member's_sign": {"agree": 5, "disagree": 0}, "on_each_pair's_order": {"agree": 7, "disagree": 0, "too_close_to_tell": 3}, "mean_difference": -0.028, "mean_absolute_difference_as_percent_of_the_mean_size": 11.2, "mean_absolute_difference_in_changes_between_members_as_percent_of_their_mean_size": 40.3}}}, {"quantity": "energy per atom over the bulk metal, in eV", "methods_and_checks": ["Slab DFT in our DFT code, on the lowest flat and heaped clusters that a search with learned potentials and DFT found. Each semilocal method relaxed those, and any hybrid's or VASP's values are single points. A positive binding is a gain. One that breaks or much stretches a bond of the slab counts as reacted, and is used only where no other was found, or where most clusters react. A cluster is heaped if an atom sits on top of others, or stands over 1.2 Å above one and clearly further from the slab, so an upright one counts. Any other is called flat, and can be tilted, puckered or even three-dimensional. Either may be a saddle. This method missed our own marks against measurements. In r²SCAN+rVV10, dimers' binding on metals had a median error of 47% (0.09 eV; always guessing the measured median gives 34%), too strong in 6 of 14, with the right sign in 10 of 11 changes over 0.1 eV. Lone atoms' binding, nearly all on metals, had a median error of 26% (0.53 eV; always guessing the measured median gives 15%), too strong in 21 of 26, with the right sign in 48 of 62 changes over 0.1 eV. Whether the flat cluster of six is the lower gave the observed wetting in 50 of 59 pairs, and wrongly said 'wets' in 9 and 'does not wet' in 0, while guessing that metals alone are wetted gets 50. No nitride, silica or passivated face was among these. The search can miss a form's lowest cluster, and the slab, its mesh or a sheet's cell can be too small. A search of twice the effort from another seed, on 25 random pairs whose surface mostly stays intact, ended over 0.1 eV lower for 8 of 129 structures and as much higher for 1 (by at most 1.2 eV, or 11% of that one's binding against free atoms). It found 6 forms that the first hadn't, and missed 3. With a denser mesh (and a metal one layer thicker) or a wider sheet, the binding per atom of 12 clusters of four against free atoms moved by at most 0.09 eV (2%). Heaped less flat moved by at most 0.11 eV (10% of its mean size), but for one case whose new search missed the lowest heap, by 2.0 eV."], "members": [{"member": "2 atoms", "note": "A reacted structure lies 2.6 eV lower in r²SCAN+rVV10. Its own record lists doubts.", "r²SCAN+rVV10": 3.6, "RPBE": 3.27, "PBEsol": 3.78}, {"member": "3 atoms", "note": "A reacted structure lies 2.2 eV lower in r²SCAN+rVV10. Its own record lists doubts.", "r²SCAN+rVV10": 3.12, "RPBE": 2.72, "PBEsol": 3.35}, {"member": "4 atoms", "note": "A reacted structure lies 2.1 eV lower in r²SCAN+rVV10. Its own record lists doubts.", "r²SCAN+rVV10": 2.78, "RPBE": 2.52, "PBEsol": 2.95}, {"member": "5 atoms", "note": "Its flat form's atoms differ in height by 1.1 Å, so that form isn't a level layer. A reacted structure lies 1.6 eV lower in r²SCAN+rVV10. Its own record lists doubts.", "r²SCAN+rVV10": 2.62, "RPBE": 2.14, "PBEsol": 2.72}, {"member": "6 atoms", "note": "A reacted structure lies 1.5 eV lower in r²SCAN+rVV10. Its own record lists doubts.", "r²SCAN+rVV10": 2.39, "RPBE": 2.07, "PBEsol": 2.55}], "agreement": {"margin": 0.04, "all methods": {"on_each_member's_sign": {"agree": 5, "disagree": 0}, "on_each_pair's_order": {"agree": 10, "disagree": 0}}, "RPBE against r²SCAN+rVV10": {"on_each_member's_sign": {"agree": 5, "disagree": 0}, "on_each_pair's_order": {"agree": 10, "disagree": 0}, "mean_difference": -0.358, "mean_absolute_difference_as_percent_of_the_mean_size": 12.3, "mean_absolute_difference_in_changes_between_members_as_percent_of_their_mean_size": 17.8}, "PBEsol against r²SCAN+rVV10": {"on_each_member's_sign": {"agree": 5, "disagree": 0}, "on_each_pair's_order": {"agree": 10, "disagree": 0}, "mean_difference": 0.168, "mean_absolute_difference_as_percent_of_the_mean_size": 5.8, "mean_absolute_difference_in_changes_between_members_as_percent_of_their_mean_size": 9.6}}}]}